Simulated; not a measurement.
{"series": "Ti clusters on Mo(110), with half a layer of O in threefold hollows (2×1)", "what_changes": "the number of atoms", "about": "These values are gathered from the members' own records, and the series may have further members that aren't given here. A pair of members is compared in the methods that have both. The methods disagree on it if two put it in opposite orders, each by more than any stated margin, and it's otherwise too close to tell if one is within that margin. Signs are counted likewise. A percentage is null where the mean size is within the margin. Agreement between methods doesn't show that they're right.", "quantities": [{"quantity": "energy per atom over the bulk metal, in eV", "methods_and_checks": ["Slab DFT in our DFT code, on the lowest flat and heaped clusters that a search with learned potentials and DFT found. Each semilocal method relaxed those, and any hybrid's or VASP's values are single points. A positive binding is a gain. One that breaks or much stretches a bond of the slab counts as reacted, and is used only where no other was found, or where most clusters react. A cluster is heaped if an atom sits on top of others, or stands over 1.2 Å above one and clearly further from the slab, so an upright one counts. Any other is called flat, and can be tilted, puckered or even three-dimensional. Either may be a saddle. This method missed our own marks against measurements. In r²SCAN+rVV10, dimers' binding on metals had a median error of 47% (0.09 eV; always guessing the measured median gives 34%), too strong in 6 of 14, with the right sign in 10 of 11 changes over 0.1 eV. Lone atoms' binding, nearly all on metals, had a median error of 26% (0.53 eV; always guessing the measured median gives 15%), too strong in 21 of 26, with the right sign in 48 of 62 changes over 0.1 eV. Whether the flat cluster of six is the lower gave the observed wetting in 50 of 59 pairs, and wrongly said 'wets' in 9 and 'does not wet' in 0, while guessing that metals alone are wetted gets 50. No nitride, silica or passivated face was among these. The search can miss a form's lowest cluster, and the slab, its mesh or a sheet's cell can be too small. A search of twice the effort from another seed, on 25 random pairs whose surface mostly stays intact, ended over 0.1 eV lower for 8 of 129 structures and as much higher for 1 (by at most 1.2 eV, or 11% of that one's binding against free atoms). It found 6 forms that the first hadn't, and missed 3. With a denser mesh (and a metal one layer thicker) or a wider sheet, the binding per atom of 12 clusters of four against free atoms moved by at most 0.09 eV (2%). Heaped less flat moved by at most 0.11 eV (10% of its mean size), but for one case whose new search missed the lowest heap, by 2.0 eV."], "members": [{"member": "2 atoms", "note": "The surface reacts, and a lower structure may well have been missed.", "r²SCAN+rVV10": -1.02, "RPBE": -1.11, "PBEsol": -0.89}, {"member": "3 atoms", "note": "The surface reacts, and a lower structure may well have been missed.", "r²SCAN+rVV10": -1.12, "RPBE": -1.13, "PBEsol": -0.97}], "agreement": {"margin": 0.04, "all methods": {"on_each_member's_sign": {"agree": 2, "disagree": 0}, "on_each_pair's_order": {"agree": 0, "disagree": 0, "too_close_to_tell": 1}}, "RPBE against r²SCAN+rVV10": {"on_each_member's_sign": {"agree": 2, "disagree": 0}, "on_each_pair's_order": {"agree": 0, "disagree": 0, "too_close_to_tell": 1}, "mean_difference": -0.05, "mean_absolute_difference_as_percent_of_the_mean_size": 4.7, "mean_absolute_difference_in_changes_between_members_as_percent_of_their_mean_size": 80.0}, "PBEsol against r²SCAN+rVV10": {"on_each_member's_sign": {"agree": 2, "disagree": 0}, "on_each_pair's_order": {"agree": 1, "disagree": 0}, "mean_difference": 0.14, "mean_absolute_difference_as_percent_of_the_mean_size": 13.1, "mean_absolute_difference_in_changes_between_members_as_percent_of_their_mean_size": 20.0}}}]}